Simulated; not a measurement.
{"material": "Pca2₁ Bi₂MoO₆(110) on Pnma Cs₂S(001)", "family": "junctions of semiconductors and insulators", "design": {"substrate": "Cs2S", "film": "Bi2MoO6", "fit": 1}, "method": "One abrupt interface between two stoichiometric slabs in vacuum, at 0 K, with the film strained to the substrate. Indices are on the axes of each space group's standard setting. Each crystal was relaxed beforehand in r²SCAN+rVV10 in VASP. The learned potential PET-MAD ranked its faces and endings, and with D3 chose the arrangement, and but for magnetic metals and some other magnets set the film's thinning and inner displacements and each slab's far face, which DFT holds as they are. r²SCAN+rVV10 in our DFT code (PAW, 480 eV, dipole correction) relaxed up to 6 Å on each side of the interface, and the same atoms of each slab alone, for up to three pairs of endings. The values are those of the pair with the highest work of separation less the cost of its two cuts, which is the potential's less what the bare slabs gain in DFT. Band edges are those of the unstrained bulk crystals in HSE06, plus any spin–orbit shift from r²SCAN in VASP, lined up by the atoms' potentials in each slab's middle, and followed to the interface along any field there.", "check_against_measurements": {"summary": "The valence offsets were compared with published measurements on 103 pairs, whatever face was measured, and the conduction offsets on 40, many of them derived from measured gaps. They were 0.91 and 0.93 eV off (root mean square). Half of the valence offsets were within 0.38 eV, but 19 missed by over 1 eV, and the worst by 3.9 eV. Sorted afterwards, those with a face that is said to be made neutral by a partly filled plane, or with a warning of a field, did no better than predicting no change, and those with a gap of over 6 eV were about 1.2 eV off. The work and the dipole are unchecked. About a fifth of the library was added after this comparison: most of its magnets, ordered alloys and semimetals, every crystal of over 24 atoms, and those with Pr, Nd or a noble gas.", "properties": {"valence offset": {"bar": "missed, with a mean error in a change of 0.92 eV, against a bar of 0.35 and 1.76 for predicting no change", "least_change_taken_as_resolved": "0.95 eV"}, "conduction offset": {"bar": "missed, with a mean error in a change of 0.70 eV, against a bar of 0.35 and 1.42 for predicting no change", "least_change_taken_as_resolved": "0.95 eV"}}}, "warnings": ["Only those faces of Bi₂MoO₆ that have small cells were tried, so it may have one of lower energy.", "Nothing tests how far the two crystals would react in time, or whether this interface could be grown. Other faces, endings or oxygen contents can give very different values."], "caution": "Some of these results are doubtful; see the notes after them.", "substrate": {"formula": "Cs2S", "space_group": "Pnma", "lattice_lengths_A": [8.469, 5.354, 10.415], "face": "(001)", "cells_in_the_ending": 1, "outer_planes_before_relaxing": "Cs, S at 0.7 Å, Cs at 1.1 Å, Cs at 2.6 Å", "on_the_relaxed_bare_face": "each element's outermost atom lies at a depth of 0.0 Å for Cs and 0.9 Å for S", "hse06_gap_eV": 3.22, "r2scan_rvv10_gap_without_spin_orbit_coupling_eV": 2.75, "spin_orbit_coupling_included": true, "bare_ionisation_energy_eV": 3.39, "bare_electron_affinity_eV": 0.17}, "film": {"formula": "Bi2MoO6", "space_group": "Pca2_1", "lattice_lengths_A": [5.474, 16.184, 5.473], "face": "(110)", "cells_in_the_ending": 1, "outer_planes_before_relaxing": "O₂, Bi₂O at 0.7 Å, Mo₂O₅ at 1.6 Å, O at 1.9 Å (the cut goes through a plane of Bi₂O₃, and leaves it partly filled, with O₂)", "on_the_relaxed_bare_face": "each element's outermost atom lies at a depth of 0.0 Å for O, 0.6 Å for Bi and 1.3 Å for Mo", "note": "The lattice lengths are the unstrained crystal's, and the bare levels the strained film's.", "hse06_gap_eV": 3.05, "r2scan_rvv10_gap_without_spin_orbit_coupling_eV": 2.25, "spin_orbit_coupling_included": true, "bare_ionisation_energy_eV": 6.94, "bare_electron_affinity_eV": 3.9}, "fit": "1 cell of Bi₂MoO₆(110) on 2 of Cs₂S(001), with [001] along [010], in 90.7 Å² and 192 atoms; the film is strained by −0.9% and −2.2% in the plane and +1.1% along its normal", "values": {"valence_offset_eV": -1.45, "conduction_offset_eV": -1.62, "work_of_separation_J_per_m2": 1.09, "shortest_distance_across_A": 2.57, "interface_dipole_eV": 2.11, "alignment": "staggered (type II), with the lower conduction edge in Bi₂MoO₆ and the higher valence edge in Cs₂S"}, "standard_errors": {"valence_offset_eV": 0.01, "conduction_offset_eV": 0.01, "interface_dipole_eV": 0.08}, "definitions": {"valence_offset_eV": "The film's valence edge less the substrate's.", "conduction_offset_eV": "The film's conduction edge less the substrate's.", "work_of_separation_J_per_m2": "The energy to part the interface into two relaxed slabs, with the film still strained.", "shortest_distance_across_A": "The shortest distance between an atom of the substrate and one of the film.", "interface_dipole_eV": "How far joining raises the film's levels against the substrate's, from where a common vacuum level puts them.", "standard_errors": "Rough allowances for tied endings, a field in a slab, charge in r²SCAN's bands or a semimetal's gap on the k-mesh. They aren't statistical, and leave out the method's own error."}, "search": ["the learned potential PET-MAD, with D3's dispersion, relaxed 32 placings of 2 pairs of endings, and has a work of separation of 1.15 J/m² for this one", "Cs₂S ends, before relaxing and in one cell of its face, in Cs, S at 0.7 Å, Cs at 1.1 Å, Cs at 2.6 Å", "Bi₂MoO₆ ends, before relaxing and in one cell of its face, in O₂, Bi₂O at 0.7 Å, Mo₂O₅ at 1.6 Å, O at 1.9 Å (the cut goes through a plane of Bi₂O₃, and leaves it partly filled, with O₂)"], "other_endings": ["in the same DFT with Bi₂MoO₆ ending in Bi₂O₃, O₃ at 0.9 Å, Mo₂O₃ at 1.1 Å, Bi₂O₂ at 2.0 Å, which ranks 0.01 J/m² behind: valence offset −1.47 eV, conduction offset −1.64 eV, dipole +2.27 eV and work of separation 1.09 J/m², with a bare ionisation energy of 7.12 eV for Bi₂MoO₆ and Bi–S nearest across (its joined cell's furthest atom, of O, moved 1.08 Å)", "another pair of endings ties with the first, in this ranking or in the potential's alone, so its values could have come first"], "bonding": "shortest distance across 2.57 Å (Bi–S, the film's atom first); contacts within 1.17 times their covalent radii and 0.7 Å of both atoms' shortest: Bi–S 2.2 per nm² at 2.57–2.61 Å, O–Cs 13.2 per nm² at 2.79–3.48 Å", "structure": {"cell_A": [[5.354, 0.0, 0.0], [0.0, 16.938, 0.0], [0.0, 0.0, 56.0]], "symbols": "Cs S Cs Cs S Cs Cs S Cs Cs S Cs Cs S Cs Cs S Cs Cs S Cs Cs S Cs Cs S Cs Cs S Cs Cs S Cs Cs S Cs Cs S Cs Cs S Cs Cs S Cs Cs S Cs O O Bi O Bi O O Mo Mo O O O O Bi O O Bi O O Bi O O Bi O O O O Mo Mo O O Bi O Bi O O O O Bi O Bi O O Mo Mo O O O O Bi O O Bi O O Bi O O Bi O O O O Mo Mo O O Bi O Bi O O O O Bi O Bi O O Mo Mo O O O O Bi O O Bi O O Bi O O Bi O O O O Mo Mo O O Bi O Bi O O O O Bi O Bi O O Mo Mo O O O O Bi O O Bi O O Bi O O Bi O O O O Mo Mo O O Bi O Bi O O", "substrate_atoms": 48, "positions_from_the_learned_potential_A": [[1.34, 8.8, 7.16], [4.01, 2.08, 8.08], [4.02, 5.47, 8.02], [1.34, 3.07, 9.87], [1.34, 6.48, 10.05], [4.02, 0.19, 10.89], [4.02, 4.45, 12.42], [1.34, 2.18, 13.08], [1.34, 7.21, 13.48], [4.02, 1.26, 15.0], [4.02, 6.29, 15.4], [1.34, 4.02, 16.07], [1.34, 8.25, 17.63], [4.02, 2.05, 18.29], [4.02, 5.49, 18.69], [1.34, 2.98, 20.21], [1.34, 6.42, 20.61], [4.02, 0.22, 21.27], [3.93, 4.31, 22.92], [1.12, 2.08, 23.39], [1.38, 7.26, 24.01], [3.66, 1.2, 25.64], [4.06, 6.15, 25.83], [1.33, 4.13, 26.67], [1.34, 0.33, 7.16], [4.01, 10.55, 8.08], [4.02, 13.94, 8.02], [1.34, 11.54, 9.87], [1.34, 14.95, 10.05], [4.02, 8.66, 10.89], [4.02, 12.92, 12.42], [1.34, 10.65, 13.08], [1.34, 15.68, 13.48], [4.02, 9.72, 15.0], [4.02, 14.75, 15.4], [1.34, 12.48, 16.07], [1.34, 16.72, 17.63], [4.02, 10.52, 18.29], [4.02, 13.96, 18.69], [1.34, 11.45, 20.21], [1.34, 14.89, 20.61], [4.02, 8.69, 21.27], [4.04, 12.76, 22.84], [1.37, 10.54, 23.36], [1.35, 15.66, 23.95], [4.06, 9.74, 25.55], [4.11, 14.49, 25.73], [1.5, 12.51, 26.72], [2.62, 3.5, 48.54], [3.1, 11.25, 48.84], [1.73, 14.37, 48.25], [0.01, 12.73, 48.32], [1.49, 5.95, 48.06], [4.75, 4.97, 47.57], [2.89, 7.51, 47.36], [4.03, 11.84, 47.54], [3.93, 3.32, 47.41], [0.38, 15.6, 47.27], [0.28, 7.51, 47.27], [2.97, 15.91, 47.31], [4.84, 1.95, 47.93], [1.54, 0.49, 46.58], [2.75, 13.04, 46.8], [4.44, 10.38, 46.61], [1.57, 9.12, 46.5], [2.99, 2.88, 45.9], [5.32, 12.73, 45.69], [4.18, 6.78, 45.82], [2.0, 5.35, 46.07], [0.21, 3.32, 45.67], [4.17, 15.26, 45.59], [1.87, 14.52, 44.89], [0.24, 0.03, 44.86], [2.93, 8.44, 44.83], [2.91, 0.08, 44.81], [1.41, 12.76, 44.7], [1.5, 4.05, 44.75], [0.28, 8.5, 44.75], [2.01, 11.05, 44.87], [4.14, 10.06, 43.99], [1.88, 2.63, 43.68], [4.15, 1.67, 43.79], [3.3, 4.88, 43.76], [3.35, 12.78, 43.58], [0.63, 5.04, 43.56], [0.68, 12.82, 43.08], [1.49, 16.15, 43.13], [4.63, 15.14, 43.02], [1.44, 7.75, 42.95], [4.54, 6.88, 42.35], [2.91, 9.35, 42.2], [4.14, 13.56, 42.2], [4.13, 5.09, 42.2], [0.28, 0.83, 42.18], [0.23, 9.39, 42.12], [2.97, 0.86, 42.11], [4.64, 3.34, 41.88], [1.49, 2.46, 41.33], [2.76, 14.16, 41.27], [4.55, 12.05, 41.21], [1.45, 11.01, 41.15], [2.75, 5.14, 41.09], [0.08, 14.41, 40.6], [4.12, 8.54, 40.53], [1.87, 7.5, 40.47], [0.08, 5.4, 40.42], [4.17, 0.15, 40.35], [1.96, 16.22, 39.81], [0.29, 1.76, 39.57], [2.91, 10.16, 39.56], [2.96, 1.79, 39.51], [1.46, 14.47, 39.49], [1.46, 5.99, 39.48], [0.24, 10.2, 39.48], [1.86, 12.68, 39.34], [4.12, 11.8, 38.73], [1.95, 4.41, 38.66], [4.17, 3.4, 38.54], [3.34, 6.63, 38.54], [3.35, 14.53, 38.36], [0.67, 6.77, 38.09], [0.67, 14.67, 37.9], [1.49, 0.95, 37.89], [4.63, 16.88, 37.78], [1.44, 9.49, 37.71], [4.54, 8.62, 37.1], [2.91, 11.09, 36.96], [4.14, 15.3, 36.96], [4.13, 6.83, 36.95], [0.28, 2.57, 36.93], [0.23, 11.13, 36.88], [2.97, 2.6, 36.87], [4.64, 5.08, 36.63], [1.49, 4.2, 36.08], [2.76, 15.9, 36.03], [4.55, 13.79, 35.97], [1.45, 12.75, 35.91], [2.75, 6.88, 35.85], [0.08, 16.15, 35.36], [4.12, 10.28, 35.29], [1.87, 9.24, 35.23], [0.08, 7.14, 35.18], [4.17, 1.89, 35.11], [1.96, 1.02, 34.57], [0.29, 3.49, 34.33], [2.91, 11.9, 34.32], [2.96, 3.52, 34.27], [1.46, 16.21, 34.25], [1.46, 7.73, 34.24], [0.24, 11.94, 34.24], [1.86, 14.42, 34.09], [4.1, 13.59, 33.54], [2.0, 6.17, 33.42], [4.15, 5.14, 33.34], [3.26, 8.54, 33.17], [3.33, 16.24, 33.0], [0.63, 8.5, 32.87], [0.67, 16.46, 32.68], [1.47, 2.64, 32.7], [4.56, 1.72, 32.66], [1.46, 11.28, 32.49], [4.72, 10.32, 31.6], [2.94, 12.88, 31.71], [4.17, 0.19, 31.71], [4.16, 8.56, 31.64], [0.27, 4.26, 31.64], [0.28, 12.93, 31.62], [2.93, 4.3, 31.64], [4.51, 6.74, 31.54], [1.41, 5.99, 30.85], [2.85, 0.79, 30.71], [4.71, 15.75, 30.6], [1.48, 14.54, 30.6], [2.92, 8.61, 30.37], [0.31, 1.39, 30.37], [4.2, 12.18, 30.03], [1.86, 11.03, 29.79], [0.33, 8.32, 29.97], [4.17, 3.74, 29.96], [2.6, 2.26, 28.52], [0.1, 5.39, 29.12], [2.94, 13.78, 29.05], [2.8, 5.33, 29.08], [1.33, 1.08, 28.92], [1.19, 9.57, 28.99], [0.22, 13.76, 29.0], [1.77, 16.31, 28.59], [4.22, 15.27, 28.28], [2.17, 8.88, 27.7], [4.06, 6.85, 28.34], [5.2, 10.29, 28.1], [0.22, 1.46, 27.62]], "relaxed_positions_A": [[1.34, 8.8, 7.16], [4.01, 2.08, 8.08], [4.02, 5.47, 8.02], [1.34, 3.07, 9.87], [1.34, 6.48, 10.05], [4.02, 0.19, 10.89], [4.02, 4.45, 12.42], [1.34, 2.18, 13.08], [1.34, 7.21, 13.48], [4.02, 1.26, 15.0], [4.02, 6.29, 15.4], [1.34, 4.02, 16.07], [1.34, 8.25, 17.63], [4.02, 2.05, 18.29], [4.02, 5.49, 18.69], [1.34, 2.98, 20.21], [1.34, 6.42, 20.61], [4.02, 0.22, 21.27], [3.93, 4.36, 22.81], [1.12, 2.12, 23.44], [1.37, 7.28, 23.96], [3.72, 1.26, 25.54], [4.06, 6.15, 25.83], [1.33, 4.11, 26.62], [1.34, 0.33, 7.16], [4.01, 10.55, 8.08], [4.02, 13.94, 8.02], [1.34, 11.54, 9.87], [1.34, 14.95, 10.05], [4.02, 8.66, 10.89], [4.02, 12.92, 12.42], [1.34, 10.65, 13.08], [1.34, 15.68, 13.48], [4.02, 9.72, 15.0], [4.02, 14.75, 15.4], [1.34, 12.48, 16.07], [1.34, 16.72, 17.63], [4.02, 10.52, 18.29], [4.02, 13.96, 18.69], [1.34, 11.45, 20.21], [1.34, 14.89, 20.61], [4.02, 8.69, 21.27], [4.05, 12.8, 22.75], [1.38, 10.6, 23.43], [1.36, 15.68, 23.91], [4.05, 9.79, 25.51], [4.11, 14.5, 25.74], [1.49, 12.52, 26.67], [2.64, 3.5, 48.53], [3.13, 11.25, 48.84], [1.75, 14.37, 48.25], [0.04, 12.73, 48.32], [1.51, 5.95, 48.06], [4.78, 4.97, 47.57], [2.91, 7.51, 47.36], [4.06, 11.85, 47.54], [3.95, 3.33, 47.41], [0.4, 15.6, 47.26], [0.31, 7.52, 47.27], [2.99, 15.91, 47.31], [4.87, 1.96, 47.93], [1.56, 0.5, 46.58], [2.77, 13.04, 46.8], [4.46, 10.38, 46.61], [1.59, 9.12, 46.49], [3.02, 2.88, 45.9], [5.34, 12.73, 45.69], [4.2, 6.79, 45.82], [2.03, 5.36, 46.06], [0.24, 3.32, 45.67], [4.2, 15.26, 45.59], [1.89, 14.52, 44.89], [0.27, 0.03, 44.86], [2.96, 8.44, 44.82], [2.93, 0.09, 44.8], [1.43, 12.77, 44.7], [1.52, 4.05, 44.75], [0.3, 8.5, 44.75], [2.03, 11.05, 44.87], [4.16, 10.06, 43.99], [1.9, 2.63, 43.68], [4.17, 1.67, 43.79], [3.33, 4.88, 43.76], [3.37, 12.78, 43.58], [0.65, 5.04, 43.56], [0.71, 12.82, 43.08], [1.51, 16.15, 43.13], [4.65, 15.14, 43.02], [1.46, 7.75, 42.95], [4.57, 6.88, 42.34], [2.94, 9.36, 42.2], [4.16, 13.56, 42.2], [4.15, 5.09, 42.19], [0.31, 0.83, 42.17], [0.26, 9.39, 42.12], [2.99, 0.86, 42.11], [4.66, 3.34, 41.87], [1.52, 2.47, 41.32], [2.78, 14.16, 41.27], [4.57, 12.05, 41.21], [1.47, 11.01, 41.15], [2.78, 5.14, 41.09], [0.1, 14.42, 40.6], [4.14, 8.54, 40.53], [1.9, 7.5, 40.47], [0.1, 5.4, 40.42], [4.19, 0.15, 40.35], [1.99, 16.22, 39.81], [0.32, 1.76, 39.57], [2.93, 10.17, 39.56], [2.99, 1.79, 39.51], [1.48, 14.47, 39.49], [1.48, 6.0, 39.48], [0.26, 10.2, 39.48], [1.89, 12.68, 39.33], [4.15, 11.8, 38.73], [1.97, 4.42, 38.66], [4.2, 3.4, 38.54], [3.37, 6.63, 38.54], [3.37, 14.53, 38.36], [0.69, 6.77, 38.08], [0.69, 14.67, 37.9], [1.51, 0.95, 37.89], [4.65, 16.88, 37.78], [1.46, 9.49, 37.71], [4.57, 8.62, 37.1], [2.94, 11.09, 36.96], [4.16, 15.3, 36.96], [4.15, 6.83, 36.95], [0.31, 2.57, 36.93], [0.26, 11.13, 36.88], [2.99, 2.6, 36.87], [4.66, 5.08, 36.63], [1.52, 4.2, 36.08], [2.78, 15.9, 36.03], [4.57, 13.79, 35.97], [1.47, 12.75, 35.91], [2.78, 6.88, 35.84], [0.1, 16.15, 35.36], [4.14, 10.28, 35.29], [1.9, 9.24, 35.23], [0.1, 7.14, 35.17], [4.19, 1.89, 35.11], [1.99, 1.02, 34.56], [0.32, 3.5, 34.33], [2.93, 11.91, 34.32], [2.99, 3.53, 34.26], [1.48, 16.21, 34.25], [1.48, 7.74, 34.24], [0.26, 11.94, 34.24], [1.89, 14.42, 34.09], [4.11, 13.59, 33.5], [2.02, 6.17, 33.44], [4.15, 5.13, 33.3], [3.31, 8.53, 33.2], [3.36, 16.24, 33.03], [0.66, 8.48, 32.86], [0.69, 16.47, 32.69], [1.48, 2.65, 32.68], [4.56, 1.73, 32.66], [1.47, 11.29, 32.47], [4.73, 10.32, 31.61], [2.95, 12.88, 31.71], [4.17, 0.2, 31.71], [4.16, 8.56, 31.64], [0.29, 4.26, 31.61], [0.29, 12.94, 31.61], [2.95, 4.3, 31.62], [4.51, 6.75, 31.52], [1.4, 6.0, 30.81], [2.82, 0.77, 30.74], [4.71, 15.75, 30.63], [1.48, 14.56, 30.57], [2.89, 8.63, 30.43], [0.29, 1.38, 30.38], [4.2, 12.19, 30.01], [1.85, 11.05, 29.8], [0.32, 8.33, 29.97], [4.16, 3.74, 29.92], [2.56, 2.28, 28.56], [0.1, 5.41, 29.11], [2.94, 13.78, 29.04], [2.79, 5.32, 29.07], [1.31, 1.08, 28.93], [1.2, 9.58, 28.99], [0.22, 13.78, 28.99], [1.74, 16.3, 28.6], [4.21, 15.28, 28.23], [2.19, 8.87, 27.73], [4.04, 6.86, 28.3], [5.22, 10.29, 28.09], [0.18, 1.46, 27.65]], "largest_force_eV_per_A": 0.078}, "notes_on_the_results": {"warnings": ["Bi₂MoO₆'s bare levels, and so the dipole, are those of its partly filled plane, and may be far from a real surface's. So may the line-up, where the crystals hardly bond."]}, "run_times": ["structure search with the learned potential PET-MAD and D3 (192 atoms): 916 s on 16 vCPUs (AMD EPYC).", "r²SCAN+rVV10 potentials and edges of a bulk crystal in our DFT code, 2 runs (12 to 36 atoms): 11 s each on 16 vCPUs (AMD EPYC).", "HSE06 band edges of a bulk crystal in our DFT code (12 atoms): 7 s on 16 vCPUs (AMD EPYC).", "HSE06 band edges of a bulk crystal in our DFT code (36 atoms): 47 s on 60 vCPUs (AMD EPYC).", "r²SCAN+rVV10 relaxation of a slab in our DFT code, 5 runs (48 to 192 atoms): 89 to 1,277 s each on 16 vCPUs (AMD EPYC, Intel Xeon).", "r²SCAN+rVV10 single point of a slab in our DFT code, 5 runs (48 to 192 atoms): 14 to 250 s each on 16 vCPUs (AMD EPYC)."]}